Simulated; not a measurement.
{"material": "amorphous Si₉₃Y₇ oxynitride with 23% N", "family": "silicate, aluminate and oxynitride glasses", "design": {"Al": 0, "Mg": 0, "Sr": 0, "La": 0, "Y": 7, "Sc": 0, "Ta": 0, "Ti": 0, "nitrogen": 23}, "nominal_atomic_percent": {"Si": 33.67, "Y": 2.53, "O": 49.12, "N": 14.67}, "method": "One small cell of this glass, which a learned potential quenched from the melt. r²SCAN in the DFT code relaxed the atoms without spin, in a cell whose volume the potential had set, and HSE06 was run on the result. A gap lies between a cell's highest filled and lowest empty levels at Γ, so tail and defect states count. The formation energy is from the elements' crystals and O₂ and N₂ molecules, with no correction. The quench is many orders of magnitude faster than any real melt's, and the glass has no hydrogen or pores, so a deposited film may be denser or lighter. This composition may crystallise, unmix or lose nitrogen when it is really melted.", "check_against_measurements": "None of these values has been checked against measurements.", "atoms_in_the_cell": {"N": 12, "O": 39, "Si": 27, "Y": 2}, "shows_crystalline_order": false, "formation_energy_ev_per_atom": -2.446, "r2scan_gap_ev": 3.667, "hse06_gap_ev": 4.581, "relaxation": {"converged": true, "steps": 6, "energy_change_ev": -0.112, "largest_force_left_ev_per_angstrom": 0.041}, "structure_from_the_learned_potential": {"cubic_cell_side_angstrom": 10.285, "positions_angstrom": {"N": [[9.03, 5.065, 2.186], [3.92, 1.489, 7.376], [5.2, 0.4, 9.729], [7.576, 4.395, 7.856], [4.101, 1.544, 4.652], [8.781, 7.135, 7.746], [9.981, 2.1, 4.234], [9.682, 5.617, 9.544], [7.933, 8.972, 5.618], [5.46, 9.402, 3.968], [3.87, 0.861, 1.887], [7.604, 1.416, 8.747]], "O": [[4.476, 6.294, 0.687], [2.968, 9.19, 10.196], [6.896, 9.095, 8.212], [8.571, 9.022, 2.935], [0.33, 8.875, 4.759], [5.93, 5.876, 6.15], [8.846, 6.892, 4.205], [1.494, 0.839, 5.825], [1.16, 6.127, 1.383], [1.367, 1.84, 1.389], [3.237, 3.608, 1.983], [2.669, 9.66, 3.702], [1.738, 0.075, 8.326], [1.378, 3.446, 6.067], [0.321, 5.153, 4.494], [6.947, 6.3, 9.784], [9.195, 7.509, 0.929], [4.578, 6.948, 3.433], [7.804, 3.582, 0.102], [7.584, 0.806, 3.983], [5.522, 3.033, 8.999], [0.492, 9.769, 0.367], [2.782, 9.208, 6.221], [4.813, 8.804, 1.464], [7.528, 9.578, 0.424], [0.881, 5.861, 7.105], [6.125, 0.611, 6.164], [2.737, 5.738, 5.247], [7.676, 2.852, 2.694], [9.24, 1.064, 1.836], [5.869, 3.221, 6.094], [3.231, 2.186, 9.962], [6.736, 7.488, 1.917], [9.345, 9.824, 7.88], [9.732, 1.986, 7.007], [6.375, 4.916, 1.765], [7.973, 4.598, 4.981], [10.073, 1.639, 9.57], [1.078, 7.834, 8.847]], "Si": [[4.471, 1.799, 8.997], [7.748, 4.045, 1.658], [5.012, 1.827, 5.979], [8.125, 5.814, 8.725], [9.042, 8.455, 4.402], [0.099, 6.645, 8.308], [8.103, 8.504, 1.486], [1.522, 9.246, 9.512], [5.389, 8.174, 2.79], [9.079, 5.321, 3.968], [6.781, 10.105, 4.938], [1.354, 5.052, 5.752], [4.172, 10.003, 0.642], [9.229, 1.136, 8.273], [7.149, 3.089, 8.965], [4.066, 0.363, 3.547], [6.036, 6.174, 0.82], [2.653, 0.412, 7.064], [9.913, 6.02, 0.957], [1.714, 9.647, 4.974], [8.229, 8.719, 7.336], [8.723, 1.727, 3.264], [6.849, 4.537, 6.227], [2.944, 2.207, 1.309], [0.362, 2.219, 5.681], [6.812, 10.258, 9.364], [0.134, 1.044, 0.759]], "Y": [[3.046, 5.658, 2.196], [4.337, 7.083, 5.58]]}}, "structure_relaxed_by_dft": {"cubic_cell_side_angstrom": 10.285, "positions_angstrom": {"N": [[9.03, 5.058, 2.2], [3.931, 1.49, 7.376], [5.199, 0.385, 9.721], [7.575, 4.39, 7.867], [4.088, 1.596, 4.633], [8.784, 7.131, 7.767], [9.992, 2.141, 4.196], [9.698, 5.62, 9.562], [7.926, 8.976, 5.617], [5.466, 9.445, 3.937], [3.865, 0.857, 1.874], [7.601, 1.403, 8.735]], "O": [[4.486, 6.296, 0.654], [2.965, 9.182, 10.204], [6.882, 9.075, 8.206], [8.558, 9.023, 2.944], [0.316, 8.897, 4.767], [5.952, 5.873, 6.157], [8.871, 6.889, 4.231], [1.496, 0.857, 5.831], [1.165, 6.154, 1.404], [1.358, 1.848, 1.387], [3.236, 3.602, 1.969], [2.648, 9.703, 3.684], [1.756, 0.074, 8.33], [1.359, 3.453, 6.098], [0.327, 5.146, 4.51], [6.967, 6.313, 9.795], [9.201, 7.503, 0.965], [4.562, 6.961, 3.429], [7.825, 3.572, 0.1], [7.617, 0.816, 3.993], [5.524, 3.025, 9.028], [0.495, 9.781, 0.355], [2.779, 9.222, 6.206], [4.815, 8.787, 1.451], [7.518, 9.547, 0.424], [0.876, 5.877, 7.115], [6.12, 0.62, 6.155], [2.735, 5.708, 5.285], [7.662, 2.856, 2.704], [9.221, 1.074, 1.8], [5.885, 3.215, 6.103], [3.229, 2.162, 9.961], [6.731, 7.463, 1.936], [9.33, 9.815, 7.872], [9.702, 1.98, 6.976], [6.355, 4.879, 1.727], [7.997, 4.599, 5.001], [10.078, 1.641, 9.544], [1.082, 7.832, 8.864]], "Si": [[4.468, 1.797, 9.004], [7.749, 4.039, 1.662], [5.007, 1.831, 5.964], [8.139, 5.798, 8.751], [9.035, 8.452, 4.401], [0.104, 6.647, 8.325], [8.09, 8.481, 1.496], [1.521, 9.247, 9.515], [5.394, 8.188, 2.793], [9.093, 5.308, 3.978], [6.787, 10.121, 4.921], [1.338, 5.048, 5.776], [4.169, 9.994, 0.643], [9.236, 1.131, 8.253], [7.152, 3.078, 8.974], [4.057, 0.402, 3.542], [6.034, 6.16, 0.816], [2.653, 0.426, 7.056], [9.923, 6.013, 0.985], [1.708, 9.676, 4.967], [8.219, 8.704, 7.337], [8.728, 1.731, 3.241], [6.861, 4.525, 6.231], [2.936, 2.204, 1.305], [0.35, 2.238, 5.661], [6.809, 10.251, 9.361], [0.134, 1.053, 0.736]], "Y": [[3.065, 5.64, 2.157], [4.332, 7.029, 5.6]]}}, "run_times": ["a learned potential's quench at 7 K/ps in LAMMPS, 4 melts to a run, 4 runs (398 to 401 atoms): 3,769 to 5,659 s each on 4 vCPUs (AMD EPYC).", "a learned potential's quench of 6 small cells in LAMMPS (80 atoms): 192 s on 4 vCPUs (AMD EPYC).", "r²SCAN relaxation, 6 runs (80 to 83 atoms): 18 to 66 s each on 16 vCPUs (AMD EPYC, Intel Xeon).", "r²SCAN single point, 6 runs (80 to 83 atoms): 9 to 16 s each on 16 vCPUs (Intel Xeon).", "HSE06 single point, 6 runs (80 to 83 atoms): 23 to 30 s each on 16 vCPUs (Intel Xeon)."]}